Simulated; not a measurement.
{"reaction": "MoF4I2 + HI → MoF3I3 + HF", "what": "Protolysis in the gas: the I of HI takes the place of F on Mo, and that leaves with its H.", "about": "One reaction of two uncharged molecules in the gas. The first is a precursor for atomic layer or chemical vapour deposition, a fragment of one or the product of its earlier exchanges, and the other a co-reactant, etchant, by-product or radical that it may meet. Such reactions run where doses overlap, and are only analogues of those on a surface. The reaction was listed by rule, so the same pair may react faster in another way, and its molecules may never have been made. Each is taken as a monomer, though some, such as BH3 and many of Al's, dimerise. Formulas show which atoms are joined, and no multiple bonds.", "method": {"program": "PySCF 2.15.1, in Gaussian basis sets with density fitting. Elements beyond Kr have scalar-relativistic core potentials, and lighter ones no relativity.", "search": "The learned potential OrbMol-v2 searched each molecule's shapes, conformers and spins. It sought the path from random guesses with the bonds half made, and by drawing the free molecules together, and followed each saddle down on both sides. Isomers of one complex are taken to interconvert freely.", "structures": "The lowest few forms of each molecule and the lowest path's saddles were relaxed in ωB97X-D3(BJ), in def2-TZVP with def2-SVP on C and H. So were that path's intermediates, and the reactants' complex and the deepest one where the potential binds them by over 34 kJ/mol, in one whole spin. That functional also gave the harmonic vibrations (by finite differences), the dipoles, the Mayer bond orders and the Hirshfeld charges, whose free atoms are spherical, spin-restricted Hartree–Fock ones.", "energies": "Single points on those structures in def2-TZVPD, with no counterpoise correction. ωB97M-V is the main method, and each molecule has the spin that is lowest in it. Open shells are unrestricted, and so is a singlet saddle, pair's complex or molecule with a partly filled d shell, where ωB97X-D3(BJ) finds that lower. Those states were tested for stability only in that functional, from which the others start. The d⁰ molecules of Cr, Ru and Os were tested too, unless a doubt says otherwise, but are taken as open shells only where all four functionals prefer that by 8 kJ/mol or more, since exact exchange favours it. Other singlet molecules are restricted and untested. r²SCAN has no exact exchange, and usually puts barriers too low. Spin–orbit coupling is left out, but for the levels of free O, OH and halogen atoms, which are from separate first-order PBE0 runs in our DFT code.", "thermal_terms": "Ideal gases at 1 bar, of rigid rotors with unscaled harmonic vibrations, each in one conformer. The entropy of modes under about 100 cm⁻¹ is damped by Grimme's formula. All the methods share these terms."}, "known_errors": ["Against measurements on small molecules, ωB97M-V missed three of our five marks. Its reaction enthalpies are off by 7 kJ/mol on average (8%) in 27 cases with no transition metal, which passed, and by 20 (24%) in 14 with one, which missed. Its 16 rates of abstraction are off threefold on average, which passed. Its 12 other rates are off twentyfold, and their changes between like cases by 106%, which missed. The worst are its only two of transition metals: Ti(NMe2)4 with NH3 is ten million times too slow, for no known reason, and Fe(CO)4 with H2, which changes spin, 20,000 times too fast. Its 20 activation energies are off by 7 kJ/mol (42%), which missed. In that order CCSD(T), which lacks that Ti case, is off by 6%, 16%, elevenfold, eightfold and 21%. Four more cases have no calculated rate. Nearly all the rates are of silanes and germanes, and none is of Mo, W, Ru, Rh or Ir, nor of an exchange between centres, a silylation, an addition to an oxo or a transfer of O.", "In 47 random cases with a rate, most of them small, a separate search from other random starts gave one over ten times higher in 1 (2%), by 300,000 times, and over ten times lower in 2.", "DFT refines only the potential's lowest saddle for a stage, unless that fails. "], "molecules": {"MoF4I2": {"spin": "singlet", "reacting_bonds": ["Mo–F 1.83 Å, order 0.98"], "charges_e": ["Mo +0.88"], "dipole_D": 0.0, "symmetry_number": 8}, "HI": {"spin": "singlet", "reacting_bonds": ["H–I 1.61 Å, order 0.99"], "dipole_D": 0.51, "symmetry_number": 1}, "MoF3I3": {"spin": "singlet", "reacting_bonds": ["Mo–I 2.61 Å, order 1.21"], "charges_e": ["Mo +0.74"], "dipole_D": 2.49, "symmetry_number": 1}, "HF": {"spin": "singlet", "reacting_bonds": ["H–F 0.93 Å, order 0.97"], "dipole_D": 1.9, "symmetry_number": 1}}, "reaction_enthalpy_at_298_K_kJ_mol": {"ωB97M-V": 33.0, "PW6B95-D3(BJ)": 20.0, "PBE0-D3(BJ)": 22.5, "r²SCAN-D4": 48.8, "range": "28.8 kJ/mol, 93% of their mean size", "signs": "agree"}, "of_which_zero_point_kJ_mol": 5.9, "reaction_entropy_at_298_K_J_mol_K": 11.1, "ωB97M-V_reaction_free_energy_at_1_bar_kJ_mol": {"100 °C": 29.0, "200 °C": 28.0, "300 °C": 27.0, "400 °C": 26.0}, "paths": [{"whole_spin": "singlet", "tries": 192, "path": "The lowest found, which DFT didn't confirm whole, so it has no rate. A lower one may exist.", "stages": [{"no_saddle_in_DFT": "The potential has one between the reactants' complex and the products' complex. DFT converged one from it, but its descents didn't reach those minima.", "electronic_energy_of_the_potentials_saddle_over_the_free_reactants_kJ_mol": {"ωB97M-V": 71.5, "PW6B95-D3(BJ)": 73.3, "PBE0-D3(BJ)": 74.8, "r²SCAN-D4": 81.9, "range": "10.4 kJ/mol, 14% of their mean size", "signs": "agree"}}]}], "run_times": ["search over shapes, conformers and spins, with the learned potential OrbMol-v2, 4 runs (2 to 7 atoms): 7 to 24 s each on 4 vCPUs (AMD EPYC, Intel Xeon).", "ωB97X-D3(BJ) relaxations and vibrations, and single points in four functionals, in PySCF, 2 runs (7 atoms): 816 to 1,020 s each on 8 vCPUs (AMD EPYC).", "ωB97X-D3(BJ) relaxations and vibrations, and single points in four functionals, in PySCF, 2 runs (2 atoms): 10 to 11 s each on 4 vCPUs (AMD EPYC).", "search for a reaction's path, with the learned potential OrbMol-v2, 2 runs (9 atoms): 197 to 457 s each on 16 vCPUs (AMD EPYC).", "ωB97X-D3(BJ) saddle search and vibrations, and single points in four functionals, in PySCF (9 atoms): 31,456 s on 16 vCPUs (AMD EPYC).", "CCSD(T) in a triple-zeta basis, and MP2 in that and a quadruple-zeta one, in PySCF, 2 runs (7 atoms): 156 to 2,382 s each on 16 vCPUs (AMD EPYC).", "CCSD(T) in a triple-zeta basis, and MP2 in that and a quadruple-zeta one, in PySCF, 2 runs (2 atoms): 4 to 5 s each on 4 vCPUs (AMD EPYC)."]}